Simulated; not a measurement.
{"series": "Ordered monolayers: R = 1H,1H,2H,2H-perfluorodecyl; bare RuO₂(110); 2.04 molecules per nm²", "what_changes": "the head", "about": "These values are gathered from the members' own records, and the series may have further members that aren't given here. A pair of members is compared in the methods that have both. The methods disagree on it if two put it in opposite orders, each by more than any stated margin, and it's otherwise too close to tell if one is within that margin. Signs are counted likewise. A percentage is null where the mean size is within the margin. Agreement between methods doesn't show that they're right.", "quantities": [{"quantity": "the energy of the equation, per molecule, in eV", "methods_and_checks": ["Plane-wave PAW DFT in VASP 6.6.1, at 0 K with no vibrations. rev-vdW-DF2 relaxed the structures, and r²SCAN+rVV10, optB88-vdW and BEEF-vdW are single points on those. These calculations missed our marks against measured monolayers, as their changes of work function are off by 69 to 87%, mostly too negative, and their energies are unchecked. A second, harder search of 55 random layers found a packing over 0.1 eV lower for 3 of them, by up to 0.3 eV (16%). It moved their changes of work function, which depend strongly on the packing, by about 0.14 eV (12%) on average, and by up to 1.6 eV."], "members": [{"member": "R–COOH → RCOO* + H*", "note": "r²SCAN+rVV10 gave no energy, since one of its runs didn't converge or stopped. A run with spin in rev-vdW-DF2, on the relaxations' k-points, kept 2.3 μB a cell, which the values leave out.", "rev-vdW-DF2": -3.34, "optB88-vdW": -3.84, "BEEF-vdW": -3.04}, {"member": "R–NH₂ → RNH₂*", "note": "r²SCAN+rVV10 gave no energy, since one of its runs didn't converge or stopped. A run with spin in rev-vdW-DF2, on the relaxations' k-points, kept 2.1 μB a cell, which the values leave out.", "rev-vdW-DF2": -2.74, "optB88-vdW": -3.24, "BEEF-vdW": -2.34}, {"member": "R–OH → RO* + H*", "note": "optB88-vdW gave no energy, since one of its runs didn't converge or stopped. A run with spin in rev-vdW-DF2, on the relaxations' k-points, kept 2.7 μB a cell, which the values leave out.", "rev-vdW-DF2": -2.47, "r²SCAN+rVV10": -2.86, "BEEF-vdW": -2.07}, {"member": "R–PO(OH)₂ → RPO₃H* + H*", "note": "A run with spin in rev-vdW-DF2, on the relaxations' k-points, kept 2.5 μB a cell, which the values leave out.", "rev-vdW-DF2": -4.09, "r²SCAN+rVV10": -4.61, "optB88-vdW": -4.7, "BEEF-vdW": -3.55}, {"member": "R–SH → RS* + H*", "note": "r²SCAN+rVV10 gave no energy, since one of its runs didn't converge or stopped. A run with spin in rev-vdW-DF2, on the relaxations' k-points, kept 2.6 μB a cell, which the values leave out.", "rev-vdW-DF2": -2.95, "optB88-vdW": -3.44, "BEEF-vdW": -2.61}, {"member": "R–SO₃H → RSO₃* + H*", "note": "A run with spin in rev-vdW-DF2, on the relaxations' k-points, kept 2.6 μB a cell, which the values leave out.", "rev-vdW-DF2": -3.77, "r²SCAN+rVV10": -4.26, "optB88-vdW": -4.34, "BEEF-vdW": -3.34}], "agreement": {"margin": 0.1, "all methods": {"on_each_member's_sign": {"agree": 6, "disagree": 0}, "on_each_pair's_order": {"agree": 15, "disagree": 0}}, "BEEF-vdW against rev-vdW-DF2": {"on_each_member's_sign": {"agree": 6, "disagree": 0}, "on_each_pair's_order": {"agree": 15, "disagree": 0}, "mean_difference": 0.402, "mean_absolute_difference_as_percent_of_the_mean_size": 12.4, "mean_absolute_difference_in_changes_between_members_as_percent_of_their_mean_size": 12.7}, "optB88-vdW against rev-vdW-DF2": {"on_each_member's_sign": {"agree": 5, "disagree": 0}, "on_each_pair's_order": {"agree": 10, "disagree": 0}, "mean_difference": -0.534, "mean_absolute_difference_as_percent_of_the_mean_size": 15.8, "mean_absolute_difference_in_changes_between_members_as_percent_of_their_mean_size": 8.8}, "r²SCAN+rVV10 against rev-vdW-DF2": {"on_each_member's_sign": {"agree": 3, "disagree": 0}, "on_each_pair's_order": {"agree": 3, "disagree": 0}, "mean_difference": -0.467, "mean_absolute_difference_as_percent_of_the_mean_size": 13.6, "mean_absolute_difference_in_changes_between_members_as_percent_of_their_mean_size": 8.0}}}, {"quantity": "the change of work function, in eV", "methods_and_checks": ["Plane-wave PAW DFT in VASP 6.6.1, at 0 K with no vibrations. rev-vdW-DF2 relaxed the structures, and r²SCAN+rVV10, optB88-vdW and BEEF-vdW are single points on those. These calculations missed our marks against measured monolayers, as their changes of work function are off by 69 to 87%, mostly too negative, and their energies are unchecked. A second, harder search of 55 random layers found a packing over 0.1 eV lower for 3 of them, by up to 0.3 eV (16%). It moved their changes of work function, which depend strongly on the packing, by about 0.14 eV (12%) on average, and by up to 1.6 eV."], "members": [{"member": "R–COOH → RCOO* + H*", "note": "r²SCAN+rVV10 gave no energy, since one of its runs didn't converge or stopped. A run with spin in rev-vdW-DF2, on the relaxations' k-points, kept 2.3 μB a cell, which the values leave out.", "rev-vdW-DF2": -0.45, "optB88-vdW": -0.43, "BEEF-vdW": -0.34}, {"member": "R–NH₂ → RNH₂*", "note": "r²SCAN+rVV10 gave no energy, since one of its runs didn't converge or stopped. A run with spin in rev-vdW-DF2, on the relaxations' k-points, kept 2.1 μB a cell, which the values leave out.", "rev-vdW-DF2": -0.79, "optB88-vdW": -0.79, "BEEF-vdW": -0.74}, {"member": "R–OH → RO* + H*", "note": "optB88-vdW gave no energy, since one of its runs didn't converge or stopped. A run with spin in rev-vdW-DF2, on the relaxations' k-points, kept 2.7 μB a cell, which the values leave out.", "rev-vdW-DF2": -0.14, "r²SCAN+rVV10": -0.05, "BEEF-vdW": -0.05}, {"member": "R–PO(OH)₂ → RPO₃H* + H*", "note": "A run with spin in rev-vdW-DF2, on the relaxations' k-points, kept 2.5 μB a cell, which the values leave out.", "rev-vdW-DF2": 0.16, "r²SCAN+rVV10": 0.27, "optB88-vdW": 0.18, "BEEF-vdW": 0.25}, {"member": "R–SH → RS* + H*", "note": "r²SCAN+rVV10 gave no energy, since one of its runs didn't converge or stopped. A run with spin in rev-vdW-DF2, on the relaxations' k-points, kept 2.6 μB a cell, which the values leave out.", "rev-vdW-DF2": -0.18, "optB88-vdW": -0.17, "BEEF-vdW": -0.1}, {"member": "R–SO₃H → RSO₃* + H*", "note": "A run with spin in rev-vdW-DF2, on the relaxations' k-points, kept 2.6 μB a cell, which the values leave out.", "rev-vdW-DF2": 0.09, "r²SCAN+rVV10": 0.19, "optB88-vdW": 0.1, "BEEF-vdW": 0.2}], "agreement": {"margin": 0.3, "all methods": {"on_each_member's_sign": {"agree": 2, "disagree": 0, "too_close_to_tell": 4}, "on_each_pair's_order": {"agree": 8, "disagree": 0, "too_close_to_tell": 7}}, "BEEF-vdW against rev-vdW-DF2": {"on_each_member's_sign": {"agree": 2, "disagree": 0, "too_close_to_tell": 4}, "on_each_pair's_order": {"agree": 8, "disagree": 0, "too_close_to_tell": 7}, "mean_difference": 0.0883, "mean_absolute_difference_as_percent_of_the_mean_size": 29.3, "mean_absolute_difference_in_changes_between_members_as_percent_of_their_mean_size": 6.1}, "optB88-vdW against rev-vdW-DF2": {"on_each_member's_sign": {"agree": 2, "disagree": 0, "too_close_to_tell": 3}, "on_each_pair's_order": {"agree": 7, "disagree": 0, "too_close_to_tell": 3}, "mean_difference": 0.012, "mean_absolute_difference_as_percent_of_the_mean_size": 3.6, "mean_absolute_difference_in_changes_between_members_as_percent_of_their_mean_size": 2.0}, "r²SCAN+rVV10 against rev-vdW-DF2": {"on_each_member's_sign": {"agree": 0, "disagree": 0, "too_close_to_tell": 3}, "on_each_pair's_order": {"agree": 0, "disagree": 0, "too_close_to_tell": 3}, "mean_difference": 0.1, "mean_absolute_difference_as_percent_of_the_mean_size": null, "mean_absolute_difference_in_changes_between_members_as_percent_of_their_mean_size": null}}}]}